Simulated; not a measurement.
{"property": "local vibrational modes of a defect", "host": "silicon", "formula": "Si", "defect": "In on a site of Si paired with N on a site of Si", "symbol": "In_Si–N_Si", "charge": "0", "space_group_of_the_host": "Fd-3m", "series": ["Local modes of N on a site of Si paired with another defect, in silicon", "Local modes of In_Si–N_Si in silicon, by charge", "Local modes of In_Si–N_Si(0) across hosts"], "method": "Every value is calculated by DFT, and not measured, in the plane-wave PAW program VASP 6.6.1, and is in the meta-GGA r²SCAN unless it's under another method's name. The cell has 216 sites, on the lattice of r²SCAN in our DFT code, with one mean-value k-point, a cutoff of 500 eV and the PAW files In_d, N_GW_new and Si. Each run began with a rough one in PBEsol. The form and spin that it starts from were the lowest at this charge in HSE06, in a search of many sites, shapes and spins in our DFT code, on an earlier build, in which this charge is stable for some Fermi levels. That leaves out states whose carrier spreads into the host's bands. Such a search misses a lower form in about 4% of cases. r²SCAN relaxed that start, and moved the light atom (N#1) by ±0.02 Å along three axes. The other force constants began as the perfect supercell's in r²SCAN, with guessed springs for new bonds. Those that a local mode needs were then calculated, by further moves along it, until at least 95% of it lay along calculated moves. That analysis is by our own code. To compare methods, r²SCAN, the screened hybrid HSE06 and the GGAs PBEsol and RPBE were each set to relax the defect in a cell of 64 sites with one k-point, and to move it there along the highest of those modes, up to three (only the highest of a degenerate set), allowing for a small change in their shape. All keep that one lattice. Each method's own would change its values. There is no dispersion term, spin–orbit coupling, temperature or zero-point expansion of the lattice.", "lab_check": "For modes of heavier atoms, r²SCAN passed a check against 45 measured lines in semiconductors, with none in an oxide. It found no mode for one. Its harmonic values of the rest were 2.0% off on average and 9% at worst, and its changes between defects in one host were 8% off, with the right sign in 269 of the 270 that were over 3%. HSE06 was about 2% off, and PBEsol and RPBE 3 to 4% too low. Over both H and heavier atoms, 45 isotope shifts were 4.6% off. Most of the measured lines were read in abstracts, reviews and tables, and no mode in a gap of the host's bands was among them.", "known_error": "In four defects in silicon, a 2×2×2 k-mesh changed the local modes in this cell by at most 1.3%. But it changed the two of H beside Pt by 6% and 25%, and H beside Ag didn't converge on it, so a defect with a deep level and a soft bond can be much further off. Harder PAW files at 950 eV changed 115 defects' modes by 0.5% on average and 7% at most. Moving every atom changed three defects' by at most 0.2%. A mode near a band's edge can count as local in one cell and not in another, and one can be missed if it's weakly localised, above all in a gap, or if it lies mostly on a displaced neighbour. Under 1,000 cm⁻¹ HSE06's values, which come from its forces, are now and then rough. ", "definitions": "A local mode here lies outside the perfect crystal's phonon bands (over 1% above their top, or in a gap and 2.5% clear of them), and has at least 30% of its kinetic energy on the light atoms and their neighbours. The defect's other atoms may have modes of their own, which are given apart, and only where they were calculated and lie over 2% above the bands. The point group is that of the atoms within about 3 Å of the defect, to 0.05 Å. Modes that it makes degenerate are given as one, at their mean, since the cell's shape and its k-points can split them, and can lower the point group too. Wavenumbers are harmonic unless they're called anharmonic, and are for each element's commonest isotope. Whether a mode shows in infrared absorption or Raman scattering isn't calculated. A light atom's force constants and own wavenumbers are with every other atom held, along its three principal axes, and aren't lines of a spectrum. Its quartiles are those of the wavenumbers among which its kinetic energy along that axis is shared once all atoms move. Inside the host's bands these are rough, since they rest mostly on the perfect crystal's force constants, and are no sharp lines. A small v is a vacancy.", "structure_in_r²SCAN": {"shape": "One In lies on a 4-fold site of Si, with 1 N at 2.52 Å and 3 Si at 2.55 Å. One N lies 0.33 Å from a 4-fold site of Si, with 3 Si at 1.91 to 1.92 Å and 1 In at 2.52 Å. Those two atoms are 2.52 Å apart.", "point_group": "C3v", "atoms_Å": {"N#1": "0.000 0.000 0.000", "Si#2": "1.008 -1.008 1.277", "Si#3": "-1.278 -1.008 -1.008", "Si#4": "1.009 1.279 -1.009", "In#5": "-1.454 1.451 1.453"}, "largest_force_left_eV/Å": 0.01}, "electrons_in_r²SCAN": {"net_spin_μB": 0, "least_gap_within_one_spin_at_the_k_point_eV": 0.97, "energies_of_other_net_spins_above_it_unrelaxed_with_64_sites_and_one_k_point_eV": {"2 μB": 0.99}}, "top_of_the_host's_phonon_bands_in_r²SCAN": "519 cm⁻¹, from the force constants of a perfect cell of 216 sites.", "local_modes": [{"r²SCAN_wavenumber_cm⁻¹": 562, "degeneracy": 2, "split_in_this_cell_into_cm⁻¹": [564, 559], "lies": "8% above the host's phonon bands", "shares_of_its_kinetic_energy": {"N#1": 0.74, "Si#2": 0.07, "Si#3": 0.07, "Si#4": 0.07}, "isotopes_in_r²SCAN": [{"change": "¹⁵N in place of ¹⁴N at N#1", "wavenumber_cm⁻¹": 548, "shift_cm⁻¹": -13.7}], "by_method_with_64_sites_and_one_k_point_cm⁻¹": {"r²SCAN": 552, "HSE06": 573, "PBEsol": 551, "RPBE": 547}, "methods'_range_as_%_of_their_mean": 4.7}], "light_atoms_in_r²SCAN": [{"atom": "N#1", "neighbours_Å": {"Si#2": 1.914, "Si#3": 1.914, "Si#4": 1.916, "In#5": 2.517}, "principal_axes": [{"axis": "0.70 -0.01 0.71", "force_constant_eV/Å²": 13.5, "own_wavenumber_cm⁻¹": 512, "quartiles_cm⁻¹": [490, 560, 560]}, {"axis": "-0.41 -0.82 0.39", "force_constant_eV/Å²": 13.3, "own_wavenumber_cm⁻¹": 507, "quartiles_cm⁻¹": [490, 560, 560]}, {"axis": "-0.58 0.57 0.58", "force_constant_eV/Å²": 7.17, "own_wavenumber_cm⁻¹": 373, "quartiles_cm⁻¹": [320, 370, 410]}]}], "bonds_by_method_with_64_sites_and_one_k_point_Å": {"mean from N#1 to Si#2, Si#3 and Si#4": {"r²SCAN": 1.923, "HSE06": 1.916, "PBEsol": 1.92, "RPBE": 1.931}}, "host_crystal": {"primitive_cell_Å": ["0.0000 2.7221 -2.7221", "-2.7221 -2.7221 0.0000", "0.0000 2.7221 2.7221"], "supercell_matrices": {"216 sites": [[-3, -6, -3], [-3, 0, 3], [-3, 0, -3]], "64 sites": [[-2, -4, -2], [-2, 0, 2], [-2, 0, -2]]}}, "run_times": ["r²SCAN relaxation, force constants and local modes, in VASP, in the main cell (216 atoms): 3,480 s on 32 vCPUs (AMD EPYC).", "r²SCAN relaxation and displacements, in VASP, in the small cell (64 atoms): 407 s on 16 vCPUs (AMD EPYC).", "HSE06 relaxation and displacements, in VASP, in the small cell (64 atoms): 528 s on 16 vCPUs (AMD EPYC).", "PBEsol relaxation and displacements, in VASP, in the small cell (64 atoms): 173 s on 16 vCPUs (AMD EPYC).", "RPBE relaxation and displacements, in VASP, in the small cell (64 atoms): 197 s on 16 vCPUs (AMD EPYC).", "r²SCAN single point at another spin, in VASP, in the small cell (64 atoms): 71 s on 16 vCPUs (AMD EPYC)."]}